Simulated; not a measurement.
{"material": "F-43m NdPdBi(110) on Aea2 Si₂CN₄(100)", "family": "junctions of semiconductors and insulators", "design": {"substrate": "Si2CN4", "film": "NdPdBi", "fit": 1}, "method": "One abrupt interface between two stoichiometric slabs in vacuum, at 0 K, with the film strained to the substrate. Indices are on the axes of each space group's standard setting. Each crystal was relaxed beforehand in r²SCAN+rVV10 in VASP. The learned potential PET-MAD ranked its faces and endings, and with D3 chose the arrangement, and but for magnetic metals and some other magnets set the film's thinning and inner displacements and each slab's far face, which DFT holds as they are. r²SCAN+rVV10 in our DFT code (PAW, 480 eV, dipole correction) relaxed up to 6 Å on each side of the interface, and the same atoms of each slab alone, for up to three pairs of endings. The values are those of the pair with the highest work of separation less the cost of its two cuts, which is the potential's less what the bare slabs gain in DFT. Band edges are those of the unstrained bulk crystals in HSE06, plus any spin–orbit shift from r²SCAN in VASP, lined up by the atoms' potentials in each slab's middle, and followed to the interface along any field there.", "check_against_measurements": {"summary": "The valence offsets were compared with published measurements on 103 pairs, whatever face was measured, and the conduction offsets on 40, many of them derived from measured gaps. They were 0.91 and 0.93 eV off (root mean square). Half of the valence offsets were within 0.38 eV, but 19 missed by over 1 eV, and the worst by 3.9 eV. Sorted afterwards, those with a face that is said to be made neutral by a partly filled plane, or with a warning of a field, did no better than predicting no change, and those with a gap of over 6 eV were about 1.2 eV off. The work and the dipole are unchecked. About a fifth of the library was added after this comparison: most of its magnets, ordered alloys and semimetals, every crystal of over 24 atoms, and those with Pr, Nd or a noble gas.", "properties": {"valence offset": {"bar": "missed, with a mean error in a change of 0.92 eV, against a bar of 0.35 and 1.76 for predicting no change", "least_change_taken_as_resolved": "0.95 eV"}, "conduction offset": {"bar": "missed, with a mean error in a change of 0.70 eV, against a bar of 0.35 and 1.42 for predicting no change", "least_change_taken_as_resolved": "0.95 eV"}}}, "known_limit": "Our DFT code often warns that a k-mesh, which is shifted off Γ, lacks the crystal's symmetry. For 107 bulk crystals with that warning, the HSE06 gaps were within 0.1 eV of VASP's. Its effect on the slabs is untested.", "warnings": ["Spin–orbit coupling may close or invert NdPdBi's gap, which these edges don't allow for, so they may be out by a few tenths of an eV.", "The 4f electrons of Nd are held in the core, as for a trivalent atom, by pslibrary's PAW files with an added f projector that was set by agreement with VASP.", "In real NdPdBi, 4f levels can lie inside this gap, which may then be narrower, and neither code has them.", "Nothing tests how far the two crystals would react in time, or whether this interface could be grown. Other faces, endings or oxygen contents can give very different values."], "caution": "Some of these results are doubtful; see the notes after them.", "substrate": {"formula": "Si2CN4", "space_group": "Aea2", "lattice_lengths_A": [5.447, 13.937, 4.835], "face": "(100)", "cells_in_the_ending": 1, "outer_planes_before_relaxing": "SiN, CN₂ at 0.7 Å, SiN at 1.3 Å, SiN at 2.8 Å", "on_the_relaxed_bare_face": "each element's outermost atom lies at a depth of 0.0 Å for N, 0.4 Å for C and 0.5 Å for Si", "hse06_gap_eV": 5.77, "r2scan_rvv10_gap_without_spin_orbit_coupling_eV": 4.9, "spin_orbit_coupling_included": false, "bare_ionisation_energy_eV": 7.69, "bare_electron_affinity_eV": 1.92}, "film": {"formula": "NdPdBi", "space_group": "F-43m", "lattice_lengths_A": [6.797, 6.797, 6.797], "face": "(110)", "cells_in_the_ending": 1, "outer_planes_before_relaxing": "NdPdBi, NdPdBi at 2.4 Å", "on_the_relaxed_bare_face": "each element's outermost atom lies at a depth of 0.0 Å for Bi, 0.2 Å for Nd and 0.3 Å for Pd", "note": "The lattice lengths are the unstrained crystal's, and the bare levels the strained film's.", "hse06_gap_eV": 0.21, "r2scan_rvv10_gap_without_spin_orbit_coupling_eV": 0.22, "spin_orbit_coupling_included": true, "bare_ionisation_energy_eV": 3.5, "bare_electron_affinity_eV": 3.28}, "fit": "2 cells of NdPdBi(110) on 2 of Si₂CN₄(100), with [1-10] along [001], in 67.4 Å² and 158 atoms; the film is strained by +2.5% and +0.6% in the plane and −1.3% along its normal", "values": {"valence_offset_eV": 2.82, "conduction_offset_eV": -2.73, "work_of_separation_J_per_m2": 1.44, "shortest_distance_across_A": 2.18, "interface_dipole_eV": -1.37, "alignment": "straddling (type I), with the lower conduction edge in NdPdBi and the higher valence edge in NdPdBi"}, "standard_errors": {}, "definitions": {"valence_offset_eV": "The film's valence edge less the substrate's.", "conduction_offset_eV": "The film's conduction edge less the substrate's.", "work_of_separation_J_per_m2": "The energy to part the interface into two relaxed slabs, with the film still strained.", "shortest_distance_across_A": "The shortest distance between an atom of the substrate and one of the film.", "interface_dipole_eV": "How far joining raises the film's levels against the substrate's, from where a common vacuum level puts them."}, "search": ["the learned potential PET-MAD, with D3's dispersion, relaxed 32 placings, and has a work of separation of 1.59 J/m² for this one", "Si₂CN₄ ends, before relaxing and in one cell of its face, in SiN, CN₂ at 0.7 Å, SiN at 1.3 Å, SiN at 2.8 Å", "NdPdBi ends, before relaxing and in one cell of its face, in NdPdBi, NdPdBi at 2.4 Å", "the potential has no spin, and was given La in place of Nd"], "other_endings": [], "bonding": "shortest distance across 2.18 Å (Pd–N, the film's atom first); contacts within 1.17 times their covalent radii and 0.7 Å of both atoms' shortest: Pd–N 1.5 per nm² at 2.18 Å, Pd–Si 3.0 per nm² at 2.37 Å, Nd–N 5.9 per nm² at 2.40–2.74 Å", "structure": {"cell_A": [[4.835, 0.0, 0.0], [0.0, 13.937, 0.0], [0.0, 0.0, 56.0]], "symbols": "N Si N C N Si N N Si N C N Si N N Si N C N Si N N Si N C N Si N N Si N C N Si N N Si N C N Si N N Si N C N Si N N Si N C N Si N N Si N C N Si N N Si N C N Si N N Si N C N Si N N Si N C N Si N N Si N C N Si N N Si N C N Si N Nd Pd Bi Nd Pd Bi Nd Pd Bi Nd Pd Bi Nd Pd Bi Nd Pd Bi Nd Pd Bi Nd Pd Bi Nd Pd Bi Nd Pd Bi Nd Pd Bi Nd Pd Bi Nd Pd Bi Nd Pd Bi Nd Pd Bi Nd Pd Bi Nd Pd Bi Nd Pd Bi Nd Pd Bi Nd Pd Bi", "substrate_atoms": 98, "positions_from_the_learned_potential_A": [[4.1, 2.68, 7.33], [2.61, 2.33, 7.83], [1.89, 0.84, 7.76], [2.13, 13.57, 7.79], [4.68, 5.42, 7.82], [4.81, 3.79, 8.35], [1.66, 3.5, 8.63], [4.1, 3.74, 9.97], [2.42, 4.1, 10.08], [2.15, 5.76, 10.27], [4.62, 13.9, 10.57], [4.61, 1.13, 10.85], [0.0, 2.79, 11.19], [1.67, 3.19, 11.35], [4.1, 3.17, 12.7], [2.42, 2.82, 12.86], [2.14, 1.2, 13.24], [2.18, 0.0, 13.38], [4.56, 5.77, 13.52], [0.01, 4.15, 13.91], [1.68, 3.8, 14.06], [4.1, 3.8, 15.43], [2.42, 4.15, 15.58], [2.14, 5.77, 15.97], [4.59, 0.0, 16.11], [4.56, 1.2, 16.25], [0.01, 2.82, 16.63], [1.68, 3.17, 16.79], [4.1, 3.17, 18.15], [2.42, 2.82, 18.3], [2.14, 1.2, 18.69], [2.18, 0.0, 18.83], [4.56, 5.77, 18.97], [0.01, 4.15, 19.36], [1.68, 3.8, 19.51], [4.12, 3.79, 20.87], [2.46, 4.2, 20.98], [2.23, 5.85, 21.34], [4.65, 0.04, 21.65], [4.63, 1.22, 21.95], [0.05, 2.89, 22.14], [1.74, 3.22, 22.19], [4.17, 3.45, 23.62], [2.5, 3.13, 23.72], [2.35, 1.49, 24.36], [2.37, 0.33, 24.0], [4.78, 6.1, 24.26], [0.15, 4.45, 24.85], [1.77, 4.03, 24.91], [1.68, 9.65, 7.33], [0.19, 9.3, 7.83], [4.3, 7.8, 7.76], [4.55, 6.6, 7.79], [2.27, 12.39, 7.82], [2.4, 10.76, 8.35], [4.08, 10.46, 8.63], [1.68, 10.71, 9.97], [0.0, 11.07, 10.08], [4.56, 12.73, 10.27], [2.2, 6.93, 10.57], [2.19, 8.1, 10.85], [2.42, 9.76, 11.19], [4.09, 10.16, 11.35], [1.68, 10.14, 12.7], [0.01, 9.78, 12.86], [4.56, 8.16, 13.24], [4.59, 6.97, 13.38], [2.14, 12.74, 13.52], [2.42, 11.12, 13.91], [4.1, 10.77, 14.06], [1.68, 10.77, 15.43], [0.01, 11.12, 15.58], [4.56, 12.74, 15.97], [2.18, 6.97, 16.11], [2.14, 8.16, 16.25], [2.42, 9.78, 16.63], [4.1, 10.14, 16.79], [1.68, 10.14, 18.15], [0.01, 9.78, 18.3], [4.56, 8.16, 18.69], [4.59, 6.97, 18.83], [2.14, 12.74, 18.97], [2.42, 11.12, 19.36], [4.1, 10.77, 19.51], [1.65, 10.75, 20.87], [4.82, 11.15, 21.02], [4.61, 12.81, 21.38], [2.18, 7.01, 21.65], [2.08, 8.16, 22.0], [2.36, 9.83, 22.14], [4.04, 10.18, 22.26], [1.58, 10.34, 23.63], [4.73, 10.03, 23.83], [4.43, 8.48, 24.62], [4.63, 7.27, 24.41], [2.35, 13.1, 23.68], [2.3, 11.63, 24.59], [3.9, 11.03, 24.95], [0.15, 13.14, 48.56], [2.57, 0.93, 48.39], [0.15, 9.63, 48.67], [2.57, 9.63, 46.24], [0.15, 11.38, 46.2], [2.56, 13.08, 46.18], [0.15, 13.12, 43.78], [2.57, 0.92, 43.78], [0.15, 9.62, 43.78], [2.57, 9.64, 41.41], [0.15, 11.37, 41.41], [2.56, 13.11, 41.41], [0.15, 13.12, 39.03], [2.57, 0.92, 39.04], [0.15, 9.62, 39.04], [2.57, 9.64, 36.66], [0.15, 11.37, 36.66], [2.56, 13.11, 36.66], [0.15, 13.12, 34.29], [2.57, 0.92, 34.29], [0.15, 9.62, 34.29], [2.57, 9.64, 31.92], [0.15, 11.37, 31.92], [2.56, 13.11, 31.92], [0.21, 13.03, 29.45], [2.53, 0.96, 29.61], [0.2, 9.58, 29.44], [2.98, 9.45, 26.69], [0.62, 11.85, 26.22], [2.75, 13.08, 27.34], [0.15, 6.17, 48.56], [2.57, 7.9, 48.39], [0.15, 2.66, 48.67], [2.57, 2.67, 46.24], [0.15, 4.41, 46.2], [2.56, 6.11, 46.18], [0.15, 6.16, 43.78], [2.57, 7.89, 43.78], [0.15, 2.66, 43.78], [2.57, 2.67, 41.41], [0.15, 4.4, 41.41], [2.56, 6.14, 41.41], [0.15, 6.16, 39.03], [2.57, 7.89, 39.04], [0.15, 2.66, 39.04], [2.57, 2.67, 36.66], [0.15, 4.4, 36.66], [2.56, 6.14, 36.66], [0.15, 6.16, 34.29], [2.57, 7.89, 34.29], [0.15, 2.66, 34.29], [2.57, 2.67, 31.92], [0.15, 4.4, 31.92], [2.56, 6.14, 31.92], [0.12, 6.17, 29.51], [2.6, 7.95, 29.52], [0.09, 2.62, 29.5], [2.31, 2.63, 26.8], [4.6, 4.31, 27.22], [2.44, 6.17, 27.24]], "relaxed_positions_A": [[4.1, 2.68, 7.33], [2.61, 2.33, 7.83], [1.89, 0.84, 7.76], [2.13, 13.57, 7.79], [4.68, 5.42, 7.82], [4.81, 3.79, 8.35], [1.66, 3.5, 8.63], [4.1, 3.74, 9.97], [2.42, 4.1, 10.08], [2.15, 5.76, 10.27], [4.62, 13.9, 10.57], [4.61, 1.13, 10.85], [0.0, 2.79, 11.19], [1.67, 3.19, 11.35], [4.1, 3.17, 12.7], [2.42, 2.82, 12.86], [2.14, 1.2, 13.24], [2.18, 0.0, 13.38], [4.56, 5.77, 13.52], [0.01, 4.15, 13.91], [1.68, 3.8, 14.06], [4.1, 3.8, 15.43], [2.42, 4.15, 15.58], [2.14, 5.77, 15.97], [4.59, 0.0, 16.11], [4.56, 1.2, 16.25], [0.01, 2.82, 16.63], [1.68, 3.17, 16.79], [4.1, 3.17, 18.15], [2.42, 2.82, 18.3], [2.14, 1.2, 18.69], [2.18, 0.0, 18.83], [4.56, 5.77, 18.97], [0.01, 4.15, 19.36], [1.68, 3.8, 19.51], [4.11, 3.79, 20.87], [2.45, 4.2, 21.0], [2.2, 5.84, 21.34], [4.62, 0.04, 21.65], [4.59, 1.21, 21.95], [0.03, 2.89, 22.14], [1.72, 3.21, 22.2], [4.14, 3.45, 23.61], [2.47, 3.1, 23.74], [2.33, 1.48, 24.4], [2.36, 0.32, 24.04], [4.76, 6.1, 24.24], [0.11, 4.44, 24.84], [1.74, 4.02, 24.91], [1.68, 9.65, 7.33], [0.19, 9.3, 7.83], [4.3, 7.8, 7.76], [4.55, 6.6, 7.79], [2.27, 12.39, 7.82], [2.4, 10.76, 8.35], [4.08, 10.46, 8.63], [1.68, 10.71, 9.97], [0.0, 11.07, 10.08], [4.56, 12.73, 10.27], [2.2, 6.93, 10.57], [2.19, 8.1, 10.85], [2.42, 9.76, 11.19], [4.09, 10.16, 11.35], [1.68, 10.14, 12.7], [0.01, 9.78, 12.86], [4.56, 8.16, 13.24], [4.59, 6.97, 13.38], [2.14, 12.74, 13.52], [2.42, 11.12, 13.91], [4.1, 10.77, 14.06], [1.68, 10.77, 15.43], [0.01, 11.12, 15.58], [4.56, 12.74, 15.97], [2.18, 6.97, 16.11], [2.14, 8.16, 16.25], [2.42, 9.78, 16.63], [4.1, 10.14, 16.79], [1.68, 10.14, 18.15], [0.01, 9.78, 18.3], [4.56, 8.16, 18.69], [4.59, 6.97, 18.83], [2.14, 12.74, 18.97], [2.42, 11.12, 19.36], [4.1, 10.77, 19.51], [1.65, 10.75, 20.87], [4.82, 11.15, 21.04], [4.6, 12.81, 21.36], [2.17, 7.01, 21.66], [2.07, 8.17, 21.99], [2.36, 9.84, 22.15], [4.05, 10.19, 22.27], [1.59, 10.36, 23.63], [4.74, 10.03, 23.86], [4.45, 8.48, 24.63], [4.63, 7.27, 24.4], [2.36, 13.09, 23.73], [2.31, 11.61, 24.64], [3.91, 11.01, 24.99], [0.25, 13.16, 48.44], [2.67, 0.96, 48.27], [0.25, 9.66, 48.55], [2.67, 9.66, 46.12], [0.25, 11.41, 46.08], [2.66, 13.1, 46.07], [0.25, 13.15, 43.66], [2.67, 0.95, 43.66], [0.25, 9.65, 43.66], [2.67, 9.67, 41.29], [0.25, 11.4, 41.29], [2.66, 13.13, 41.29], [0.25, 13.15, 38.91], [2.67, 0.95, 38.92], [0.25, 9.65, 38.92], [2.67, 9.67, 36.54], [0.25, 11.4, 36.54], [2.66, 13.13, 36.54], [0.25, 13.15, 34.17], [2.67, 0.95, 34.17], [0.25, 9.65, 34.17], [2.67, 9.67, 31.8], [0.25, 11.4, 31.8], [2.66, 13.13, 31.8], [0.28, 13.08, 29.42], [2.62, 0.96, 29.51], [0.32, 9.62, 29.34], [3.05, 9.47, 26.76], [0.63, 11.83, 26.29], [2.82, 13.1, 27.28], [0.25, 6.19, 48.44], [2.67, 7.93, 48.27], [0.25, 2.69, 48.55], [2.67, 2.69, 46.12], [0.25, 4.44, 46.08], [2.66, 6.14, 46.07], [0.25, 6.18, 43.66], [2.67, 7.91, 43.66], [0.25, 2.68, 43.66], [2.67, 2.7, 41.29], [0.25, 4.43, 41.29], [2.66, 6.17, 41.29], [0.25, 6.18, 38.91], [2.67, 7.91, 38.92], [0.25, 2.68, 38.92], [2.67, 2.7, 36.54], [0.25, 4.43, 36.54], [2.66, 6.17, 36.54], [0.25, 6.18, 34.17], [2.67, 7.91, 34.17], [0.25, 2.68, 34.17], [2.67, 2.7, 31.8], [0.25, 4.43, 31.8], [2.66, 6.17, 31.8], [0.24, 6.19, 29.43], [2.72, 7.95, 29.46], [0.17, 2.62, 29.43], [2.3, 2.67, 26.81], [4.56, 4.3, 27.18], [2.52, 6.2, 27.13]], "largest_force_eV_per_A": 0.035}, "notes_on_the_results": {"warnings": ["The joined cell has next to no gap in r²SCAN, so the offsets depend on how the states there are filled."]}, "run_times": ["structure search with the learned potential PET-MAD and D3 (158 atoms): 557 s on 16 vCPUs (AMD EPYC).", "r²SCAN+rVV10 potentials and edges of a bulk crystal in our DFT code, 2 runs (3 to 14 atoms): 4 to 5 s each on 16 vCPUs (AMD EPYC).", "HSE06 band edges of a bulk crystal in our DFT code (14 atoms): 16 s on 16 vCPUs (AMD EPYC).", "HSE06 band edges of a bulk crystal in our DFT code (3 atoms): 20 s on 16 vCPUs (AMD EPYC).", "r²SCAN+rVV10 relaxation of a slab in our DFT code, 3 runs (60 to 158 atoms): 53 to 843 s each on 16 vCPUs (AMD EPYC).", "r²SCAN+rVV10 single point of a slab in our DFT code, 3 runs (60 to 158 atoms): 31 to 211 s each on 16 vCPUs (AMD EPYC)."]}